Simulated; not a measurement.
{"series": "Pairs of F on a site of O with a defect on a site of O in monoclinic ZrO2, at the charge +1", "what_changes": "the partner", "about": "These values are gathered from the members' own records, and the series may have further members that aren't given here. A pair of members is compared in the methods that have both. The methods disagree on it if two put it in opposite orders, each by more than any stated margin, and it's otherwise too close to tell if one is within that margin. Signs are counted likewise. A percentage is null where the mean size is within the margin. Agreement between methods doesn't show that they're right.", "quantities": [{"quantity": "the relaxation volume with the Fermi level tied to the conduction band's edge, in Å³", "methods_and_checks": ["Plane-wave PAW DFT, from supercells' stresses, with each method on its own lattice. Against measurements, and as a share of their mean size, HSE06 missed the volumes of 12 dopants in Si, Ge, GaAs and diamond by 20% on average, the pressure shifts of 16 levels in Si, Ge, GaAs and InP by 19%, and the traceless dipoles of 6 defects in Si and diamond by 26%, with every clear sign right. Most of those levels' shifts are largely the band's own. No other host was checked, and so no oxide or nitride."], "members": [{"member": "Cl on a site of O", "HSE06": 5.3, "DD-r²SCAN": 3.7, "r²SCAN": 3.8}, {"member": "a vacancy of O", "HSE06": -0.7, "DD-r²SCAN": -1.1, "r²SCAN": -1.3}], "agreement": {"margin": 0.7, "all methods": {"on_each_member's_sign": {"agree": 1, "disagree": 0, "too_close_to_tell": 1}, "on_each_pair's_order": {"agree": 1, "disagree": 0}}, "DD-r²SCAN against HSE06": {"on_each_member's_sign": {"agree": 1, "disagree": 0, "too_close_to_tell": 1}, "on_each_pair's_order": {"agree": 1, "disagree": 0}, "mean_difference": -1.0, "mean_absolute_difference_as_percent_of_the_mean_size": 33.3, "mean_absolute_difference_in_changes_between_members_as_percent_of_their_mean_size": 20.0}, "r²SCAN against HSE06": {"on_each_member's_sign": {"agree": 1, "disagree": 0, "too_close_to_tell": 1}, "on_each_pair's_order": {"agree": 1, "disagree": 0}, "mean_difference": -1.05, "mean_absolute_difference_as_percent_of_the_mean_size": 35.0, "mean_absolute_difference_in_changes_between_members_as_percent_of_their_mean_size": 15.0}}}]}